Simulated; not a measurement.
{"formula": "V12AlSb3", "space_group": "Pmmm", "property": "magnetic ground state among collinear orders", "method": {"name": "r²SCAN", "program": "dft", "known_error": "On metals of V to Ni other than oxides and halides in our tests, it told rightly whether a magnet has a net moment or is an antiferromagnet in 82 of 96, made strong magnets' net moments 14% too large on average, and gave moments to 13 of 22 that have no magnetic order. Its competing phases and elements may have used any of our builds. Put on one zero, their energies agreed within 0.13 meV per atom in nine of ten, but about one magnetic run in fifty ended in another state."}, "notes": ["The moments are spins alone, and a site's is that within a sphere whose radius is about 0.4 of its atom's shortest bond.", "A label such as V1 counts that element's sites, in the structure's order.", "The values with spin–orbit coupling rest on a further run, with no atom moved and the spins started along c. All the others leave it out.", "Moments that are too large can reverse the polarisation's sign, as they do in iron.", "In our tests r²SCAN made most magnetic metals' net moments too large, a few by over half. A weak moment can be several times too large, and even a large one may not be real."], "caution": "Some of these results are doubtful; see the notes after them.", "values": {"magnetic_order": "ferromagnetic", "kind_of_order_is_decided_in_this_method": false, "net_moment_μB_per_formula_unit": 0.95, "magnetisation_T": 0.047, "site_moments_μB": {"V1": 0.21, "V3": 0.08}, "spin_polarisation_at_fermi_level_percent": -19, "with_spin_orbit": {"sizes_of_spin_moments_μB": {"V": {"from": 0.01, "to": 0.21}}, "net_spin_moment_μB_per_formula_unit": 0.94}, "without_it_on_the_same_k_points": {"sizes_of_spin_moments_μB": {"V": {"from": 0.01, "to": 0.21}}, "net_spin_moment_μB_per_formula_unit": 0.94}, "list_of_orders": [{"order": "parallel spins", "energy_meV_per_magnetic_atom": 0}, {"order": "spins opposed in all of the V1–V1 pairs at 9.71 Å", "energy_meV_per_magnetic_atom": 0.1}, {"order": "no moments", "energy_meV_per_magnetic_atom": 5.9}]}, "structure": {"cell": {"a": 4.89, "b": 4.894, "c": 9.712}, "sites": [["V", "2i", 0.2669, 0, 0], ["V", "2j", 0.2511, 0, 0.5], ["V", "2r", 0, 0.5, 0.1191], ["V", "2r", 0, 0.5, 0.3745], ["V", "4v", 0.5, 0.2542, 0.2441], ["Al", "1f", 0.5, 0.5, 0], ["Sb", "1h", 0.5, 0.5, 0.5], ["Sb", "2q", 0, 0, 0.2488]], "relaxed_in": "r²SCAN", "starting_structure": "a guess, made by putting other elements into another crystal's structure, and relaxing or resizing it with learned potentials"}, "ground_state": {"method": "r²SCAN", "program": "dft", "energy_above_hull_meV_per_atom": 31}, "notes_on_the_results": {"notes": ["By their coarse meshes of k-points, the list's energies can be several meV off.", "The polarisation is averaged over about 0.1 eV, and is negative since it favours the minority spin.", "The magnetic order is undecided, since the lowest states are too close to rank with confidence. One of them has opposed spins and no net moment, and the values are for another. DFT often gives a metal weak moments that the real one lacks, so this one's may not be real.", "This is the lowest state found from 14 collinear starts. The list's distances and energies, per magnetic atom, are from rougher runs with fewer k-points, on the structure relaxed from parallel spins. With the full k-points, and relaxed only where that promised a gain, the best other state lies 0.5 meV per magnetic atom higher. The atoms that count as magnetic here are 1/6 of the V."]}}